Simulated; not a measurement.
{"material": "Cmcm ZrSi₂(010) on R-3m Ba₃V₂O₈(01-12)", "family": "metals on semiconductors and insulators", "design": {"substrate": "Ba3V2O8", "film": "ZrSi2", "fit": 1}, "method": "One abrupt interface between two stoichiometric slabs in vacuum, at 0 K, with the film strained to the substrate. Indices are on the axes of each space group's standard setting. Each crystal was relaxed beforehand in r²SCAN+rVV10 in VASP. The learned potential PET-MAD ranked its faces and endings, and with D3 chose the arrangement, and but for magnetic metals and some other magnets set the film's thinning and inner displacements and each slab's far face, which DFT holds as they are. r²SCAN+rVV10 in our DFT code (PAW, 480 eV, dipole correction) relaxed up to 6 Å on each side of the interface, and the same atoms of each slab alone, for up to three pairs of endings. The values are those of the pair with the highest work of separation less the cost of its two cuts, which is the potential's less what the bare slabs gain in DFT. Band edges are those of the unstrained bulk crystals in HSE06, plus any spin–orbit shift from r²SCAN in VASP, lined up by the atoms' potentials in each slab's middle, and followed to the interface along any field there.", "check_against_measurements": {"summary": "The barriers were compared with published measurements on 249 pairs, whatever face was measured and with a pair's two barriers related by its measured gap, and were 0.45 eV off for electrons and 0.53 for holes (root mean square), with the largest misses on wide gaps. Their differences between two substrates under one metal beat predicting none, though for electrons only narrowly without the gaps of over 5 eV, but those between two metals on one substrate didn't: they were 0.44 eV off against 0.38, though 70% of those measured at 0.2 eV or more had the right sign. The works were compared with those of 62 pairs, mostly from liquid drops on ceramics or glass and then raised by 28% (the median by which the solid metals' calculated surface energies exceed their liquids' measured surface tensions), and were 0.76 J/m² too high on average, most of all on nitrides, SiC and diamond, and their differences were worse than predicting none (1.04 against 0.54 J/m²). The dipole is unchecked. Where two metals' barriers were calculated to differ by 0.65 eV or more, the measured difference was typically a third of that, so a ranking of metals is the calculation's, and may not hold in real contacts. The 25 electron barriers that were calculated at 0.6 eV or less, with 1.5 eV or more for holes, were 0.5 eV too low on average. About a fifth of the library was added after this comparison: most of its magnets, ordered alloys and semimetals, every crystal of over 24 atoms, and those with Pr, Nd or a noble gas. Eleven electron barriers with those metals, seven of them Cr's, were then 0.77 eV off, or 0.43 without Cr on BN, which was 2.2 eV too low. Three more were stopped unfinished.", "properties": {"electron barrier": {"bar": "missed, with an error in a change of substrate of 0.63 eV, against a bar of 0.40 and 1.31 for predicting no change", "least_change_taken_as_resolved": "0.65 eV"}, "hole barrier": {"bar": "missed, with an error in a change of substrate of 0.80 eV, against a bar of 0.40 and 1.71 for predicting no change", "least_change_taken_as_resolved": "0.8 eV"}}, "failed": {"a barrier's change between two metals on one substrate": "an error of 0.44 eV, against a bar of 0.40 and 0.38 for predicting no change", "work of separation": "an error in a change of 1.04 J/m², against a bar of 0.45 and 0.54 for predicting no change"}}, "known_limit": "Against measurements of liquid metals on crystals with a gap, this method's works of separation did worse than predicting no change. They are those of ideal, clean faces, and can be many times the measured ones, above all on diamond, SiC and nitrides. Our DFT code often warns that a k-mesh, which is shifted off Γ, lacks the crystal's symmetry. For 107 bulk crystals with that warning, the HSE06 gaps were within 0.1 eV of VASP's. Its effect on the slabs is untested.", "warnings": ["Nothing tests how far the two crystals would react in time, or whether this interface could be grown. Other faces, endings or oxygen contents can give very different values."], "substrate": {"formula": "Ba3V2O8", "space_group": "R-3m", "lattice_lengths_A": [5.751, 5.751, 21.286], "face": "(01-12)", "cells_in_the_ending": 1, "outer_planes_before_relaxing": "BaO, O at 0.5 Å, V at 1.2 Å, BaO₄ at 2.1 Å", "on_the_relaxed_bare_face": "each element's outermost atom lies at a depth of 0.0 Å for O, 0.5 Å for Ba and 1.3 Å for V", "hse06_gap_eV": 5.34, "r2scan_rvv10_gap_without_spin_orbit_coupling_eV": 4.16, "spin_orbit_coupling_included": true, "bare_ionisation_energy_eV": 6.83, "bare_electron_affinity_eV": 1.49}, "film": {"formula": "ZrSi2", "space_group": "Cmcm", "lattice_lengths_A": [3.682, 14.811, 3.664], "face": "(010)", "cells_in_the_ending": 1, "outer_planes_before_relaxing": "Si₂, Zr at 2.1 Å, Si at 2.9 Å", "on_the_relaxed_bare_face": "each element's outermost atom lies at a depth of 0.0 Å for Si and 2.2 Å for Zr", "note": "The lattice lengths are the unstrained crystal's, and the bare levels the strained film's.", "bare_work_function_eV": 5.28}, "fit": "10 cells of ZrSi₂(010) on 3 of Ba₃V₂O₈(01-12), with [102] along [01-1-1], in 135.1 Å² and 276 atoms; the film is strained by +4.9% and −4.5% in the plane and +0.2% along its normal", "values": {"electron_barrier_eV": 1.42, "hole_barrier_eV": 3.92, "work_of_separation_J_per_m2": 0.98, "shortest_distance_across_A": 1.69, "interface_dipole_eV": 2.37}, "standard_errors": {"work_of_separation_J_per_m2": 0.08, "electron_barrier_eV": 0.33, "hole_barrier_eV": 0.33, "interface_dipole_eV": 0.25, "shortest_distance_across_A": 0.21}, "definitions": {"electron_barrier_eV": "The substrate's conduction edge less the Fermi level.", "hole_barrier_eV": "The Fermi level less the substrate's valence edge.", "work_of_separation_J_per_m2": "The energy to part the interface into two relaxed slabs, with the film still strained.", "shortest_distance_across_A": "The shortest distance between an atom of the substrate and one of the film.", "interface_dipole_eV": "How far joining raises the film's levels against the substrate's, from where a common vacuum level puts them.", "standard_errors": "Rough allowances for tied endings, a field in a slab, charge in r²SCAN's bands or a semimetal's gap on the k-mesh. They aren't statistical, and leave out the method's own error."}, "search": ["the learned potential PET-MAD, with D3's dispersion, relaxed 30 placings of 3 pairs of endings, and has a work of separation of 0.92 J/m² for this one", "Ba₃V₂O₈ ends, before relaxing and in one cell of its face, in BaO, O at 0.5 Å, V at 1.2 Å, BaO₄ at 2.1 Å", "ZrSi₂ ends, before relaxing and in one cell of its face, in Si₂, Zr at 2.1 Å, Si at 2.9 Å"], "other_endings": ["in the same DFT with ZrSi₂ ending in Zr, Si at 0.8 Å, Si at 2.3 Å, which ranks 0.01 J/m² behind: electron barrier 0.76 eV, hole barrier 4.58 eV, dipole +1.91 eV and work of separation 0.96 J/m², with a bare work function of 4.17 eV for ZrSi₂ and Zr–O nearest across (its joined cell's furthest atom, of Si, moved 1.80 Å; less sure, for a rearranged joined cell and a rearranged bare slab)", "in the same DFT with ZrSi₂ ending in Si, Zr at 0.8 Å, Si₂ at 2.9 Å, which ranks 0.03 J/m² behind: electron barrier 0.90 eV, hole barrier 4.44 eV, dipole +1.88 eV and work of separation 0.82 J/m², with a bare work function of 4.27 eV for ZrSi₂ and Si–O nearest across (its joined cell's furthest atom, of O, moved 0.89 Å)", "another pair of endings ties with the first, in this ranking or in the potential's alone, so its values could have come first"], "bonding": "shortest distance across 1.69 Å (Si–O, the film's atom first); contacts within 1.17 times their covalent radii and 0.7 Å of both atoms' shortest: Si–O 2.2 per nm² at 1.69–1.70 Å, Si–Ba 6.7 per nm² at 3.16–3.78 Å", "structure": {"cell_A": [[0.0, 7.834, 0.0], [-17.252, 0.0, 0.0], [0.0, 0.0, 46.08]], "symbols": "O Ba O V O O Ba O O V O Ba O O Ba O V O O Ba O O V O Ba O O Ba O V O O Ba O O V O Ba O O Ba O V O O Ba O O V O Ba O O Ba O V O O Ba O O V O Ba O O Ba O V O O Ba O O V O Ba O O Ba O V O O Ba O O V O Ba O O Ba O V O O Ba O O V O Ba O O Ba O V O O Ba O O V O Ba O O Ba O V O O Ba O O V O Ba O O Ba O V O O Ba O O V O Ba O O Ba O V O O Ba O O V O Ba O Zr Si Si Zr Si Si Zr Si Si Zr Si Si Zr Si Si Zr Si Si Zr Si Si Zr Si Si Zr Si Si Zr Si Si Zr Si Si Zr Si Si Zr Si Si Zr Si Si Zr Si Si Zr Si Si Zr Si Si Zr Si Si Zr Si Si Zr Si Si Zr Si Si Zr Si Si Zr Si Si Zr Si Si Zr Si Si Zr Si Si Zr Si Si Zr Si Si Zr Si Si Zr Si Si Zr Si Si Zr Si Si Zr Si Si Zr Si Si Zr Si Si Zr Si Si Zr Si Si Zr Si Si Zr Si Si Zr Si Si", "substrate_atoms": 156, "positions_from_the_learned_potential_A": [[-11.51, 6.18, 6.72], [-8.63, 5.49, 7.29], [-11.53, 1.03, 7.53], [-11.51, 7.28, 8.01], [-10.04, 3.85, 8.82], [-7.21, 3.85, 8.82], [-8.62, 1.53, 9.05], [-7.2, 7.01, 8.98], [-10.05, 7.02, 8.96], [-11.5, 3.64, 9.69], [-5.75, 2.11, 10.45], [-8.62, 5.39, 10.8], [-11.5, 4.82, 10.94], [-8.63, 0.28, 11.37], [-11.5, 7.56, 11.53], [-8.62, 3.01, 11.87], [-8.63, 1.48, 12.6], [-7.23, 5.93, 13.29], [-10.03, 5.93, 13.29], [-11.5, 3.61, 13.43], [-10.03, 1.3, 13.58], [-7.23, 1.3, 13.58], [-8.63, 5.74, 14.27], [-8.63, 4.2, 14.99], [-5.75, 7.49, 15.28], [-8.63, 6.95, 15.49], [-11.5, 2.38, 15.89], [-8.63, 1.84, 16.09], [-11.5, 5.14, 16.39], [-11.5, 3.59, 17.11], [-10.1, 0.2, 17.8], [-7.15, 0.2, 17.8], [-8.63, 5.72, 17.94], [-7.15, 3.41, 18.09], [-10.1, 3.41, 18.09], [-11.5, 0.02, 18.78], [-5.75, 6.31, 19.48], [-8.63, 1.73, 19.77], [-11.51, 1.22, 20.01], [-8.63, 4.4, 20.41], [-11.5, 3.94, 20.51], [-8.58, 7.12, 20.71], [-8.61, 5.66, 21.57], [-7.21, 2.25, 22.66], [-10.0, 2.13, 22.5], [-11.61, 7.73, 22.32], [-10.09, 5.48, 22.44], [-7.16, 5.43, 22.46], [-8.63, 1.68, 23.43], [-8.53, 0.05, 23.52], [-5.73, 3.97, 24.07], [-8.87, 2.32, 25.11], [-5.76, 6.18, 6.72], [-2.88, 5.49, 7.29], [-5.78, 1.03, 7.53], [-5.76, 7.28, 8.01], [-4.29, 3.85, 8.82], [-1.46, 3.85, 8.82], [-2.87, 1.53, 9.05], [-1.45, 7.01, 8.98], [-4.3, 7.02, 8.96], [-5.75, 3.64, 9.69], [-17.25, 2.11, 10.45], [-2.87, 5.39, 10.8], [-5.75, 4.82, 10.94], [-2.88, 0.28, 11.37], [-5.75, 7.56, 11.53], [-2.87, 3.01, 11.87], [-2.88, 1.48, 12.6], [-1.48, 5.93, 13.29], [-4.27, 5.93, 13.29], [-5.75, 3.61, 13.43], [-4.27, 1.3, 13.58], [-1.48, 1.3, 13.58], [-2.88, 5.74, 14.27], [-2.88, 4.2, 14.99], [-0.0, 7.49, 15.28], [-2.88, 6.95, 15.49], [-5.75, 2.38, 15.89], [-2.88, 1.84, 16.09], [-5.75, 5.14, 16.39], [-5.75, 3.59, 17.11], [-4.35, 0.2, 17.8], [-1.4, 0.2, 17.8], [-2.88, 5.72, 17.94], [-1.4, 3.41, 18.09], [-4.35, 3.41, 18.09], [-5.75, 0.02, 18.78], [-17.24, 6.3, 19.47], [-2.86, 1.76, 19.77], [-5.77, 1.21, 20.04], [-2.88, 4.46, 20.42], [-5.75, 3.94, 20.52], [-2.98, 7.19, 20.77], [-2.88, 5.71, 21.59], [-1.46, 2.32, 22.47], [-4.26, 2.23, 22.58], [-5.76, 7.73, 22.37], [-4.3, 5.47, 22.53], [-1.39, 5.57, 22.44], [-2.81, 1.85, 23.41], [-2.72, 0.24, 23.65], [-0.15, 4.09, 24.13], [-2.7, 2.75, 25.0], [-0.01, 6.18, 6.72], [-14.38, 5.49, 7.29], [-0.03, 1.03, 7.53], [-0.01, 7.28, 8.01], [-15.79, 3.85, 8.82], [-12.96, 3.85, 8.82], [-14.37, 1.53, 9.05], [-12.95, 7.01, 8.98], [-15.8, 7.02, 8.96], [-17.25, 3.64, 9.69], [-11.5, 2.11, 10.45], [-14.38, 5.39, 10.8], [-0.0, 4.82, 10.94], [-14.38, 0.28, 11.37], [-17.25, 7.56, 11.53], [-14.38, 3.01, 11.87], [-14.38, 1.48, 12.6], [-12.98, 5.93, 13.29], [-15.78, 5.93, 13.29], [0.0, 3.61, 13.43], [-15.78, 1.3, 13.58], [-12.98, 1.3, 13.58], [-14.38, 5.74, 14.27], [-14.38, 4.2, 14.99], [-11.5, 7.49, 15.28], [-14.38, 6.95, 15.49], [0.0, 2.38, 15.89], [-14.38, 1.84, 16.09], [-17.25, 5.14, 16.39], [0.0, 3.59, 17.11], [-15.85, 0.2, 17.8], [-12.9, 0.2, 17.8], [-14.38, 5.72, 17.94], [-12.9, 3.41, 18.09], [-15.85, 3.41, 18.09], [0.0, 0.02, 18.78], [-11.53, 6.32, 19.52], [-14.38, 1.76, 19.77], [-17.23, 1.2, 20.05], [-14.42, 4.5, 20.42], [-17.25, 3.96, 20.55], [-14.35, 7.24, 20.97], [-14.39, 5.68, 21.66], [-12.99, 2.32, 22.39], [-15.78, 2.42, 22.66], [-17.14, 0.0, 22.46], [-15.84, 5.51, 22.57], [-12.94, 5.44, 22.53], [-14.31, 2.08, 23.46], [-14.33, 0.48, 23.84], [-11.4, 3.93, 24.03], [-13.97, 3.14, 24.91], [-12.25, 4.23, 39.36], [-9.66, 3.45, 39.04], [-10.51, 5.01, 37.35], [-11.38, 2.66, 36.43], [-9.65, 3.44, 34.34], [-12.24, 4.23, 34.31], [-10.51, 5.01, 32.18], [-11.37, 2.66, 31.39], [-8.77, 5.83, 29.82], [-9.62, 3.46, 29.02], [-7.82, 4.31, 27.07], [-10.65, 5.1, 27.01], [-3.62, 4.23, 39.36], [-1.03, 3.45, 39.04], [-1.89, 5.01, 37.35], [-2.75, 2.66, 36.43], [-1.03, 3.44, 34.34], [-3.61, 4.23, 34.31], [-1.89, 5.01, 32.18], [-2.75, 2.66, 31.39], [-0.18, 5.76, 29.83], [-1.04, 3.43, 28.9], [-16.28, 4.13, 27.09], [-2.13, 5.09, 26.89], [-0.17, 5.8, 39.36], [-14.83, 5.01, 39.04], [-15.69, 6.58, 37.35], [-16.55, 4.23, 36.43], [-14.83, 5.01, 34.34], [-0.16, 5.79, 34.31], [-15.69, 6.58, 32.18], [-16.55, 4.23, 31.39], [-13.97, 7.37, 29.84], [-14.77, 5.0, 29.12], [-13.02, 5.76, 26.96], [-15.78, 6.5, 26.92], [-13.97, 7.36, 39.36], [-11.38, 6.58, 39.04], [-12.24, 0.31, 37.35], [-13.1, 5.8, 36.43], [-11.38, 6.58, 34.34], [-13.96, 7.36, 34.31], [-12.24, 0.31, 32.18], [-13.1, 5.79, 31.39], [-10.49, 1.11, 29.82], [-11.38, 6.58, 29.16], [-9.75, 7.33, 26.92], [-12.14, 0.2, 26.88], [-8.79, 5.8, 39.36], [-6.21, 5.01, 39.04], [-7.06, 6.58, 37.35], [-7.93, 4.23, 36.43], [-6.2, 5.01, 34.34], [-8.79, 5.79, 34.31], [-7.06, 6.58, 32.18], [-7.92, 4.23, 31.39], [-5.34, 7.39, 29.84], [-6.19, 5.05, 29.21], [-4.47, 5.71, 26.96], [-6.97, 6.52, 26.85], [-5.34, 7.36, 39.36], [-2.76, 6.58, 39.04], [-3.61, 0.31, 37.35], [-4.48, 5.8, 36.43], [-2.75, 6.58, 34.34], [-5.34, 7.36, 34.31], [-3.61, 0.31, 32.18], [-4.47, 5.79, 31.39], [-1.88, 1.11, 29.83], [-2.77, 6.58, 29.11], [-0.92, 7.18, 26.96], [-3.7, 0.27, 26.95], [-1.89, 1.1, 39.36], [-16.56, 0.31, 39.04], [-0.16, 1.88, 37.35], [-1.03, 7.36, 36.43], [-16.55, 0.31, 34.34], [-1.89, 1.09, 34.31], [-0.16, 1.88, 32.18], [-1.02, 7.36, 31.39], [-15.71, 2.66, 29.81], [-16.57, 0.28, 29.13], [-14.92, 0.91, 26.96], [-0.03, 1.68, 26.81], [-15.7, 2.66, 39.36], [-13.11, 1.88, 39.04], [-13.96, 3.44, 37.35], [-14.83, 1.09, 36.43], [-13.1, 1.88, 34.34], [-15.69, 2.66, 34.31], [-13.96, 3.44, 32.18], [-14.82, 1.09, 31.39], [-12.23, 4.2, 29.82], [-13.14, 1.85, 28.99], [-11.44, 2.65, 27.04], [-14.02, 3.35, 26.59], [-10.52, 1.1, 39.36], [-7.93, 0.31, 39.04], [-8.79, 1.88, 37.35], [-9.65, 7.36, 36.43], [-7.93, 0.31, 34.34], [-10.51, 1.09, 34.31], [-8.79, 1.88, 32.18], [-9.65, 7.36, 31.39], [-7.05, 2.66, 29.83], [-7.91, 0.33, 28.91], [-5.94, 1.05, 26.78], [-9.18, 1.88, 26.7], [-7.07, 2.66, 39.36], [-4.48, 1.88, 39.04], [-5.34, 3.44, 37.35], [-6.2, 1.09, 36.43], [-4.48, 1.88, 34.34], [-7.06, 2.66, 34.31], [-5.34, 3.44, 32.18], [-6.2, 1.09, 31.39], [-3.59, 4.22, 29.83], [-4.46, 1.87, 29.09], [-2.41, 2.27, 26.59], [-5.62, 3.42, 27.16]], "relaxed_positions_A": [[-11.51, 6.18, 6.72], [-8.63, 5.49, 7.29], [-11.53, 1.03, 7.53], [-11.51, 7.28, 8.01], [-10.04, 3.85, 8.82], [-7.21, 3.85, 8.82], [-8.62, 1.53, 9.05], [-7.2, 7.01, 8.98], [-10.05, 7.02, 8.96], [-11.5, 3.64, 9.69], [-5.75, 2.11, 10.45], [-8.62, 5.39, 10.8], [-11.5, 4.82, 10.94], [-8.63, 0.28, 11.37], [-11.5, 7.56, 11.53], [-8.62, 3.01, 11.87], [-8.63, 1.48, 12.6], [-7.23, 5.93, 13.29], [-10.03, 5.93, 13.29], [-11.5, 3.61, 13.43], [-10.03, 1.3, 13.58], [-7.23, 1.3, 13.58], [-8.63, 5.74, 14.27], [-8.63, 4.2, 14.99], [-5.75, 7.49, 15.28], [-8.63, 6.95, 15.49], [-11.5, 2.38, 15.89], [-8.63, 1.84, 16.09], [-11.5, 5.14, 16.39], [-11.5, 3.59, 17.11], [-10.1, 0.2, 17.8], [-7.15, 0.2, 17.8], [-8.63, 5.72, 17.94], [-7.15, 3.41, 18.09], [-10.1, 3.41, 18.09], [-11.5, 0.02, 18.78], [-5.75, 6.29, 19.44], [-8.63, 1.72, 19.8], [-11.5, 1.2, 20.03], [-8.63, 4.39, 20.41], [-11.5, 3.95, 20.54], [-8.58, 7.09, 20.61], [-8.62, 5.67, 21.54], [-7.24, 2.25, 22.56], [-10.02, 2.2, 22.48], [-11.63, 7.76, 22.41], [-10.11, 5.52, 22.39], [-7.16, 5.46, 22.43], [-8.64, 1.7, 23.38], [-8.6, 0.07, 23.38], [-5.78, 3.96, 24.08], [-8.79, 2.34, 25.05], [-5.76, 6.18, 6.72], [-2.88, 5.49, 7.29], [-5.78, 1.03, 7.53], [-5.76, 7.28, 8.01], [-4.29, 3.85, 8.82], [-1.46, 3.85, 8.82], [-2.87, 1.53, 9.05], [-1.45, 7.01, 8.98], [-4.3, 7.02, 8.96], [-5.75, 3.64, 9.69], [-17.25, 2.11, 10.45], [-2.87, 5.39, 10.8], [-5.75, 4.82, 10.94], [-2.88, 0.28, 11.37], [-5.75, 7.56, 11.53], [-2.87, 3.01, 11.87], [-2.88, 1.48, 12.6], [-1.48, 5.93, 13.29], [-4.27, 5.93, 13.29], [-5.75, 3.61, 13.43], [-4.27, 1.3, 13.58], [-1.48, 1.3, 13.58], [-2.88, 5.74, 14.27], [-2.88, 4.2, 14.99], [0.0, 7.49, 15.28], [-2.88, 6.95, 15.49], [-5.75, 2.38, 15.89], [-2.88, 1.84, 16.09], [-5.75, 5.14, 16.39], [-5.75, 3.59, 17.11], [-4.35, 0.2, 17.8], [-1.4, 0.2, 17.8], [-2.88, 5.72, 17.94], [-1.4, 3.41, 18.09], [-4.35, 3.41, 18.09], [-5.75, 0.02, 18.78], [-17.25, 6.29, 19.42], [-2.87, 1.76, 19.79], [-5.76, 1.2, 20.04], [-2.87, 4.44, 20.41], [-5.75, 3.94, 20.56], [-3.01, 7.16, 20.69], [-2.89, 5.71, 21.57], [-1.46, 2.36, 22.42], [-4.26, 2.28, 22.46], [-5.72, 7.74, 22.41], [-4.3, 5.47, 22.5], [-1.39, 5.6, 22.4], [-2.84, 1.89, 23.33], [-2.77, 0.27, 23.52], [-0.18, 4.15, 24.17], [-2.77, 2.77, 24.92], [-0.01, 6.18, 6.72], [-14.38, 5.49, 7.29], [-0.03, 1.03, 7.53], [-0.01, 7.28, 8.01], [-15.79, 3.85, 8.82], [-12.96, 3.85, 8.82], [-14.37, 1.53, 9.05], [-12.95, 7.01, 8.98], [-15.8, 7.02, 8.96], [-17.25, 3.64, 9.69], [-11.5, 2.11, 10.45], [-14.38, 5.39, 10.8], [0.0, 4.82, 10.94], [-14.38, 0.28, 11.37], [-17.25, 7.56, 11.53], [-14.38, 3.01, 11.87], [-14.38, 1.48, 12.6], [-12.98, 5.93, 13.29], [-15.78, 5.93, 13.29], [0.0, 3.61, 13.43], [-15.78, 1.3, 13.58], [-12.98, 1.3, 13.58], [-14.38, 5.74, 14.27], [-14.38, 4.2, 14.99], [-11.5, 7.49, 15.28], [-14.38, 6.95, 15.49], [0.0, 2.38, 15.89], [-14.38, 1.84, 16.09], [-17.25, 5.14, 16.39], [0.0, 3.59, 17.11], [-15.85, 0.2, 17.8], [-12.9, 0.2, 17.8], [-14.38, 5.72, 17.94], [-12.9, 3.41, 18.09], [-15.85, 3.41, 18.09], [0.0, 0.02, 18.78], [-11.53, 6.3, 19.46], [-14.38, 1.77, 19.81], [-17.23, 1.19, 20.06], [-14.42, 4.48, 20.41], [-17.25, 3.98, 20.59], [-14.35, 7.22, 20.88], [-14.4, 5.69, 21.63], [-13.0, 2.35, 22.34], [-15.78, 2.47, 22.6], [-17.14, 0.04, 22.53], [-15.84, 5.54, 22.53], [-12.95, 5.46, 22.51], [-14.32, 2.1, 23.41], [-14.35, 0.49, 23.71], [-11.41, 3.99, 24.04], [-13.96, 3.14, 24.87], [-12.24, 4.25, 39.4], [-9.66, 3.46, 39.08], [-10.51, 5.03, 37.38], [-11.38, 2.68, 36.47], [-9.65, 3.46, 34.37], [-12.24, 4.24, 34.34], [-10.51, 5.03, 32.22], [-11.37, 2.68, 31.42], [-8.77, 5.86, 29.85], [-9.62, 3.48, 29.07], [-7.79, 4.31, 27.13], [-10.62, 5.06, 27.03], [-3.62, 4.25, 39.4], [-1.03, 3.46, 39.08], [-1.89, 5.03, 37.38], [-2.75, 2.68, 36.47], [-1.03, 3.46, 34.37], [-3.61, 4.24, 34.34], [-1.89, 5.03, 32.22], [-2.75, 2.68, 31.42], [-0.18, 5.78, 29.86], [-1.02, 3.45, 28.91], [-16.25, 4.17, 27.12], [-2.12, 5.12, 26.83], [-0.17, 5.82, 39.4], [-14.83, 5.03, 39.08], [-15.69, 6.6, 37.38], [-16.55, 4.25, 36.47], [-14.83, 5.03, 34.37], [-0.16, 5.81, 34.34], [-15.69, 6.6, 32.22], [-16.55, 4.24, 31.42], [-13.96, 7.41, 29.86], [-14.82, 5.06, 29.2], [-13.06, 5.74, 26.96], [-15.76, 6.52, 26.95], [-13.97, 7.38, 39.4], [-11.38, 6.6, 39.08], [-12.24, 0.33, 37.38], [-13.1, 5.81, 36.47], [-11.38, 6.59, 34.37], [-13.96, 7.38, 34.34], [-12.24, 0.33, 32.22], [-13.1, 5.81, 31.42], [-10.48, 1.12, 29.83], [-11.4, 6.61, 29.14], [-9.84, 7.32, 26.89], [-12.14, 0.18, 26.72], [-8.79, 5.82, 39.4], [-6.21, 5.03, 39.08], [-7.06, 6.6, 37.38], [-7.93, 4.25, 36.47], [-6.2, 5.03, 34.37], [-8.79, 5.81, 34.34], [-7.06, 6.6, 32.22], [-7.92, 4.24, 31.42], [-5.34, 7.39, 29.88], [-6.22, 5.04, 29.25], [-4.5, 5.65, 26.98], [-6.82, 6.45, 26.79], [-5.34, 7.38, 39.4], [-2.76, 6.6, 39.08], [-3.61, 0.33, 37.38], [-4.48, 5.81, 36.47], [-2.75, 6.59, 34.37], [-5.34, 7.38, 34.34], [-3.61, 0.33, 32.22], [-4.47, 5.81, 31.42], [-1.89, 1.13, 29.86], [-2.75, 6.59, 29.11], [-0.88, 7.19, 26.98], [-3.65, 0.33, 26.98], [-1.89, 1.12, 39.4], [-16.56, 0.33, 39.08], [-0.16, 1.9, 37.38], [-1.03, 7.38, 36.47], [-16.55, 0.33, 34.37], [-1.88, 1.11, 34.34], [-0.16, 1.9, 32.22], [-1.02, 7.38, 31.42], [-15.68, 2.68, 29.83], [-16.58, 0.31, 29.14], [-14.97, 0.93, 26.95], [-0.04, 1.68, 26.74], [-15.7, 2.68, 39.4], [-13.11, 1.9, 39.08], [-13.96, 3.46, 37.38], [-14.83, 1.11, 36.47], [-13.1, 1.89, 34.37], [-15.69, 2.68, 34.34], [-13.96, 3.46, 32.22], [-14.82, 1.11, 31.42], [-12.25, 4.22, 29.84], [-13.11, 1.88, 28.89], [-11.3, 2.66, 27.02], [-14.03, 3.48, 26.54], [-10.52, 1.12, 39.4], [-7.93, 0.33, 39.08], [-8.79, 1.9, 37.38], [-9.65, 7.38, 36.47], [-7.93, 0.33, 34.37], [-10.51, 1.11, 34.34], [-8.79, 1.9, 32.22], [-9.65, 7.38, 31.42], [-7.08, 2.65, 29.86], [-7.87, 0.33, 28.79], [-5.87, 1.1, 26.65], [-9.0, 1.97, 26.69], [-7.07, 2.68, 39.4], [-4.48, 1.9, 39.08], [-5.34, 3.46, 37.38], [-6.2, 1.11, 36.47], [-4.48, 1.89, 34.37], [-7.06, 2.68, 34.34], [-5.34, 3.46, 32.22], [-6.2, 1.11, 31.42], [-3.59, 4.23, 29.87], [-4.5, 1.88, 29.11], [-2.41, 2.31, 26.51], [-5.58, 3.42, 27.19]], "largest_force_eV_per_A": 0.021}, "run_times": ["structure search with the learned potential PET-MAD and D3 (276 atoms): 690 s on 16 vCPUs (Intel Xeon).", "r²SCAN+rVV10 potentials and edges of a bulk crystal in our DFT code (13 atoms): 6 s on 16 vCPUs (AMD EPYC).", "HSE06 band edges of a bulk crystal in our DFT code (13 atoms): 21 s on 16 vCPUs (AMD EPYC).", "r²SCAN+rVV10 relaxation of a slab in our DFT code, 7 runs (120 to 276 atoms): 47 to 1,569 s each on 16 vCPUs (AMD EPYC).", "r²SCAN+rVV10 single point of a slab in our DFT code, 3 runs (276 atoms): 286 to 656 s each on 60 vCPUs (Intel Xeon).", "r²SCAN+rVV10 single point of a slab in our DFT code, 4 runs (120 to 156 atoms): 40 to 181 s each on 16 vCPUs (AMD EPYC, Intel Xeon)."]}